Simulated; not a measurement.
{"formula": "Mn2Pt8P", "space_group": "P4/mmm", "property": "magnetocrystalline anisotropy and orbital moments", "method": {"name": "r²SCAN with spin–orbit coupling, in the projected form, by second variation, summed by tetrahedra", "program": "dft", "known_error": "On 20 ferromagnetic metals in our tests, given their measured structures and orders, it had the measured easy direction for 16 and the anisotropy constant within a factor of two for 10, but another order can reverse its sign. r²SCAN has no unique form for spins that can tilt. On 60 random magnets with small cells, in the DFT code but with smearing, older PAW data and coarser k-meshes, the spin–orbit part in its multicollinear form, which we trust less, differed from the projected form's by a median of 21%, and had the other sign for 6. In the projected form, second variation came within 10% of self-consistent runs for 56 of the 58 of those that had both."}, "notes": ["With so heavy an element, second variation can be a third off a self-consistent result.", "The anisotropy is for 0 K, and includes the dipolar energy. We haven't tested the orbital moments against measurements.", "An element's sites are numbered as they come in the structure.", "The remaining notes are on the crystal's structure and ground state.", "r²SCAN can give a metal moments that are too large, or that the real one lacks, and can choose the wrong order."], "structure": {"cell": {"a": 3.908, "c": 10.852}, "sites": [["Mn", "2g", 0, 0, 0.3191], ["Pt", "2e", 0, 0.5, 0.5], ["Pt", "2h", 0.5, 0.5, 0.3193], ["Pt", "4i", 0, 0.5, 0.1336], ["P", "1c", 0.5, 0.5, 0]], "relaxed_in": "r²SCAN", "starting_structure": "a guess, made by putting other elements into another crystal's structure, and relaxing or resizing it with learned potentials"}, "values": {"anisotropy_constant_MJ_per_m3": -0.68, "anisotropy_energy_meV_per_magnetic_atom": -0.35, "easy_plane_at_right_angles_to": "c", "direction_is_clear_of_the_k_point_error": true, "field_that_turns_it_out_of_the_plane_T": 2.5, "spin_magnetisation_T": 0.68, "orbital_moments_μB": {"spins along c": {"Mn": 0.022, "Pt1": 0.017, "Pt2": 0.029, "Pt3": 0.013, "P": -0.003}, "spins along a": {"Mn": 0.025, "Pt1": 0.024, "Pt2": 0.034, "Pt3": 0.007, "P": -0.004}}}, "ground_state": {"method": "r²SCAN", "program": "dft", "energy_above_hull_meV_per_atom": 5, "magnetic_order": "ferromagnetic"}, "notes_on_the_results": {"notes": ["Spin–orbit coupling is added to the collinear state by second variation. In r²SCAN the spin moments within atomic spheres are Mn 4.13, Pt1 0.25, Pt2 0.26, Pt3 0.12 μB.", "The spins lie in the plane at right angles to c. Along c they cost 0.352 meV per magnetic atom more, so K = −0.68 MJ/m³, to within about 0.18 from the k-points and how they are summed.", "In meV per magnetic atom, the energy along a less that along c is made of −0.357 from spin–orbit coupling in second variation with smearing, +0.043 from removing the smearing and −0.038 from the dipolar fields between the atoms (without a sample's shape). Half the change in each element's spin–orbit energy is Mn +0.062, Pt −0.601, P −0.001. That splits what two elements cause together equally between them, and would add up to the first part if second order were exact. Here the shares add up to −0.541, which is far from it, so they are at best a rough guide to which element causes the anisotropy.", "Orbital moments are means over a site's atoms, projected on orthogonalised (Löwdin) atomic orbitals, in second variation, and positive where parallel to the atom's spin.", "As a magnet it has no easy axis, and so no magnetic hardness.", "The dipolar part is summed over the spin density of the run without spin–orbit coupling. It leaves out each atom's field on itself, taking an atom to be all the points that lie nearest to it.", "In its projected form, r²SCAN sees the spin density only along the direction that is being tested, so a tilt of the spins away from that direction has no exchange field.", "By the DFT code's own check, second variation's spin–orbit part may be off even in sign, through terms of higher order in the coupling or too coarse a k-mesh.", "The finest k-mesh has 7,776 points. The directions' energies are summed on it by tetrahedra, which have no smearing but converge more slowly with the k-mesh. The density, the spin and orbital moments and the elements' shares have a Gaussian smearing of 0.1 eV. The PAW data and the cutoff, of 627 eV, are the defaults of the DFT code."]}, "run_times": {"this_property": ["r²SCAN single point (11 atoms, 288 k-points, spin-polarised): 50 s on 4 vCPUs (Intel Xeon).", "NumPy and SciPy, dipolar sum over the spin density: 10 s on 4 vCPUs (Intel Xeon).", "r²SCAN single point with force-theorem magnetic anisotropy, continued from the converged state, 2 runs (11 atoms, 288 k-points, spin-polarised): 7.1 min (2,304-point k-mesh for the non-self-consistent bands) and 16 min (7,776-point k-mesh for the non-self-consistent bands) on 4 vCPUs (Intel Xeon).", "Together these used 95 vCPU-minutes."]}}